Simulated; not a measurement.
{"material": "Fm-3m Ca(100) on Cmce Bi₂TeO₆(010)", "family": "metals on semiconductors and insulators", "design": {"substrate": "Bi2TeO6", "film": "Ca", "fit": 1}, "method": "One abrupt interface between two stoichiometric slabs in vacuum, at 0 K, with the film strained to the substrate. Indices are on the axes of each space group's standard setting. Each crystal was relaxed beforehand in r²SCAN+rVV10 in VASP. The learned potential PET-MAD ranked its faces and endings, and with D3 chose the arrangement, and but for magnetic metals and some other magnets set the film's thinning and inner displacements and each slab's far face, which DFT holds as they are. r²SCAN+rVV10 in our DFT code (PAW, 480 eV, dipole correction) relaxed up to 6 Å on each side of the interface, and the same atoms of each slab alone, for up to three pairs of endings. The values are those of the pair with the highest work of separation less the cost of its two cuts, which is the potential's less what the bare slabs gain in DFT. Band edges are those of the unstrained bulk crystals in HSE06, plus any spin–orbit shift from r²SCAN in VASP, lined up by the atoms' potentials in each slab's middle, and followed to the interface along any field there.", "check_against_measurements": {"summary": "The barriers were compared with published measurements on 249 pairs, whatever face was measured and with a pair's two barriers related by its measured gap, and were 0.45 eV off for electrons and 0.53 for holes (root mean square), with the largest misses on wide gaps. Their differences between two substrates under one metal beat predicting none, though for electrons only narrowly without the gaps of over 5 eV, but those between two metals on one substrate didn't: they were 0.44 eV off against 0.38, though 70% of those measured at 0.2 eV or more had the right sign. The works were compared with those of 62 pairs, mostly from liquid drops on ceramics or glass and then raised by 28% (the median by which the solid metals' calculated surface energies exceed their liquids' measured surface tensions), and were 0.76 J/m² too high on average, most of all on nitrides, SiC and diamond, and their differences were worse than predicting none (1.04 against 0.54 J/m²). The dipole is unchecked. Where two metals' barriers were calculated to differ by 0.65 eV or more, the measured difference was typically a third of that, so a ranking of metals is the calculation's, and may not hold in real contacts. The 25 electron barriers that were calculated at 0.6 eV or less, with 1.5 eV or more for holes, were 0.5 eV too low on average. About a fifth of the library was added after this comparison: most of its magnets, ordered alloys and semimetals, every crystal of over 24 atoms, and those with Pr, Nd or a noble gas. Eleven electron barriers with those metals, seven of them Cr's, were then 0.77 eV off, or 0.43 without Cr on BN, which was 2.2 eV too low. Three more were stopped unfinished.", "properties": {"electron barrier": {"bar": "missed, with an error in a change of substrate of 0.63 eV, against a bar of 0.40 and 1.31 for predicting no change", "least_change_taken_as_resolved": "0.65 eV"}, "hole barrier": {"bar": "missed, with an error in a change of substrate of 0.80 eV, against a bar of 0.40 and 1.71 for predicting no change", "least_change_taken_as_resolved": "0.8 eV"}}, "failed": {"a barrier's change between two metals on one substrate": "an error of 0.44 eV, against a bar of 0.40 and 0.38 for predicting no change", "work of separation": "an error in a change of 1.04 J/m², against a bar of 0.45 and 0.54 for predicting no change"}}, "known_limit": "Against measurements of liquid metals on crystals with a gap, this method's works of separation did worse than predicting no change. They are those of ideal, clean faces, and can be many times the measured ones, above all on diamond, SiC and nitrides. Our DFT code often warns that a k-mesh, which is shifted off Γ, lacks the crystal's symmetry. For 107 bulk crystals with that warning, the HSE06 gaps were within 0.1 eV of VASP's. Its effect on the slabs is untested.", "warnings": ["Nothing tests how far the two crystals would react in time, or whether this interface could be grown. Other faces, endings or oxygen contents can give very different values."], "caution": "Some of these results are doubtful; see the notes after them.", "substrate": {"formula": "Bi2TeO6", "space_group": "Cmce", "lattice_lengths_A": [5.362, 16.491, 5.373], "face": "(010)", "cells_in_the_ending": 1, "outer_planes_before_relaxing": "O₂, Bi₂ at 1.3 Å, O₂ at 2.3 Å (the cut goes through a plane of O₄, and leaves it partly filled, with O₂)", "on_the_relaxed_bare_face": "each element's outermost atom lies at a depth of 0.0 Å for O, 1.0 Å for Bi and 4.1 Å for Te", "hse06_gap_eV": 2.97, "r2scan_rvv10_gap_without_spin_orbit_coupling_eV": 2.15, "spin_orbit_coupling_included": true, "bare_ionisation_energy_eV": 8.23, "bare_electron_affinity_eV": 5.26}, "film": {"formula": "Ca", "space_group": "Fm-3m", "lattice_lengths_A": [5.555, 5.555, 5.555], "face": "(100)", "cells_in_the_ending": 1, "outer_planes_before_relaxing": "Ca, Ca at 2.8 Å", "note": "The lattice lengths are the unstrained crystal's, and the bare levels the strained film's.", "bare_work_function_eV": 2.84}, "fit": "2 cells of Ca(100) on 1 of Bi₂TeO₆(010), with [010] along [100], in 28.8 Å² and 64 atoms; the film is strained by −3.3% and −3.5% in the plane and +4.6% along its normal", "values": {"electron_barrier_eV": 1.15, "hole_barrier_eV": 1.81, "work_of_separation_J_per_m2": 3.33, "shortest_distance_across_A": 2.13, "interface_dipole_eV": -3.58}, "standard_errors": {}, "definitions": {"electron_barrier_eV": "The substrate's conduction edge less the Fermi level.", "hole_barrier_eV": "The Fermi level less the substrate's valence edge.", "work_of_separation_J_per_m2": "The energy to part the interface into two relaxed slabs, with the film still strained.", "shortest_distance_across_A": "The shortest distance between an atom of the substrate and one of the film.", "interface_dipole_eV": "How far joining raises the film's levels against the substrate's, from where a common vacuum level puts them."}, "search": ["the learned potential PET-MAD, with D3's dispersion, relaxed 32 placings, and has a work of separation of 3.10 J/m² for this one", "Bi₂TeO₆ ends, before relaxing and in one cell of its face, in O₂, Bi₂ at 1.3 Å, O₂ at 2.3 Å (the cut goes through a plane of O₄, and leaves it partly filled, with O₂)"], "other_endings": [], "bonding": "shortest distance across 2.13 Å (Ca–O, the film's atom first); contacts within 1.17 times their covalent radii and 0.7 Å of both atoms' shortest: Ca–O 13.9 per nm² at 2.13–2.19 Å", "structure": {"cell_A": [[5.362, 0.0, 0.0], [0.0, 5.373, 0.0], [0.0, 0.0, 51.2]], "symbols": "O O Bi Bi O O O O Te Te O O O O Bi Bi O O O O Bi Bi O O O O Te Te O O O O Bi Bi O O O O Bi Bi O O O O Te Te O O O O Bi Bi O O Ca Ca Ca Ca Ca Ca Ca Ca Ca Ca", "substrate_atoms": 54, "positions_from_the_learned_potential_A": [[3.95, 1.72, 6.75], [1.27, 0.97, 6.75], [2.91, 0.31, 7.8], [0.22, 2.38, 7.81], [2.53, 2.12, 9.08], [5.21, 0.56, 9.07], [4.23, 3.77, 10.39], [1.54, 4.29, 10.39], [2.64, 2.68, 10.88], [5.32, 0.0, 10.88], [1.06, 1.59, 11.35], [3.74, 1.1, 11.35], [2.68, 3.08, 12.72], [5.36, 4.98, 12.72], [2.68, 5.32, 13.73], [5.36, 2.74, 13.73], [1.34, 4.03, 15.0], [4.02, 4.03, 15.0], [1.34, 1.34, 15.04], [4.02, 1.34, 15.04], [0.0, 0.05, 16.31], [2.68, 2.63, 16.31], [5.36, 2.29, 17.32], [2.68, 0.39, 17.32], [1.34, 4.03, 18.7], [4.02, 4.03, 18.7], [5.36, 2.69, 19.14], [2.68, 0.0, 19.14], [4.02, 1.34, 19.58], [1.34, 1.34, 19.58], [5.36, 3.08, 20.96], [2.68, 4.98, 20.96], [5.36, 5.32, 21.98], [2.68, 2.74, 21.98], [4.02, 4.03, 23.25], [1.34, 4.03, 23.25], [4.02, 1.34, 23.28], [1.34, 1.34, 23.28], [2.68, 0.05, 24.55], [0.0, 2.63, 24.55], [2.68, 2.29, 25.57], [5.36, 0.39, 25.57], [4.4, 3.71, 27.11], [1.72, 4.35, 27.11], [2.73, 2.68, 27.42], [0.05, 0.0, 27.42], [1.12, 1.64, 27.96], [3.81, 1.05, 27.96], [2.9, 3.2, 29.35], [0.22, 4.87, 29.36], [2.44, 5.19, 30.28], [5.13, 2.87, 30.29], [1.22, 3.99, 31.65], [3.9, 4.08, 31.65], [5.25, 0.01, 44.45], [5.24, 2.69, 41.65], [5.24, 0.01, 38.78], [5.25, 2.68, 35.93], [5.25, 5.3, 32.84], [2.57, 2.69, 44.45], [2.56, 0.01, 41.65], [2.56, 2.69, 38.78], [2.57, 0.02, 35.93], [2.57, 2.77, 32.84]], "relaxed_positions_A": [[3.95, 1.72, 6.75], [1.27, 0.97, 6.75], [2.91, 0.31, 7.8], [0.22, 2.38, 7.81], [2.53, 2.12, 9.08], [5.21, 0.56, 9.07], [4.23, 3.77, 10.39], [1.54, 4.29, 10.39], [2.64, 2.68, 10.88], [5.32, 0.0, 10.88], [1.06, 1.59, 11.35], [3.74, 1.1, 11.35], [2.68, 3.08, 12.72], [5.36, 4.98, 12.72], [2.68, 5.32, 13.73], [5.36, 2.74, 13.73], [1.34, 4.03, 15.0], [4.02, 4.03, 15.0], [1.34, 1.34, 15.04], [4.02, 1.34, 15.04], [0.0, 0.05, 16.31], [2.68, 2.63, 16.31], [5.36, 2.29, 17.32], [2.68, 0.39, 17.32], [1.34, 4.03, 18.7], [4.02, 4.03, 18.7], [5.36, 2.69, 19.14], [2.68, 0.0, 19.14], [4.02, 1.34, 19.58], [1.34, 1.34, 19.58], [5.36, 3.08, 20.96], [2.68, 4.98, 20.96], [5.36, 5.32, 21.98], [2.68, 2.74, 21.98], [4.02, 4.03, 23.25], [1.34, 4.03, 23.25], [4.02, 1.34, 23.28], [1.34, 1.34, 23.28], [2.68, 0.05, 24.55], [0.0, 2.63, 24.55], [2.68, 2.29, 25.57], [5.36, 0.39, 25.57], [4.41, 3.7, 26.92], [1.87, 4.43, 27.04], [2.76, 2.77, 27.38], [0.05, -0.03, 27.39], [1.17, 2.05, 28.1], [3.77, 1.26, 27.98], [3.26, 3.37, 29.3], [0.48, 4.54, 30.02], [2.49, 4.61, 30.79], [5.22, 2.52, 30.07], [1.43, 3.06, 31.92], [4.02, 3.27, 31.9], [5.48, -0.75, 44.88], [5.48, 1.94, 42.09], [5.48, -0.75, 39.21], [5.48, 1.89, 36.29], [5.44, 4.36, 33.06], [2.8, 1.94, 44.88], [2.8, -0.75, 42.09], [2.8, 1.93, 39.21], [2.79, -0.74, 36.26], [2.81, 2.04, 33.21]], "largest_force_eV_per_A": 0.071}, "notes_on_the_results": {"warnings": ["Bi₂TeO₆'s bare levels, and so the dipole, are those of its partly filled plane, and may be far from a real surface's. So may the line-up, where the crystals hardly bond."]}, "run_times": ["structure search with the learned potential PET-MAD and D3 (64 atoms): 181 s on 16 vCPUs (Intel Xeon).", "r²SCAN+rVV10 potentials and edges of a bulk crystal in our DFT code (18 atoms): 8 s on 16 vCPUs (AMD EPYC).", "HSE06 band edges of a bulk crystal in our DFT code (18 atoms): 26 s on 16 vCPUs (Intel Xeon).", "r²SCAN+rVV10 relaxation of a slab in our DFT code, 4 runs (10 to 64 atoms): 14 to 858 s each on 16 vCPUs (Intel Xeon).", "r²SCAN+rVV10 single point of a slab in our DFT code, 3 runs (10 to 64 atoms): 7 to 124 s each on 16 vCPUs (AMD EPYC, Intel Xeon)."]}